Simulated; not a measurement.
{"formula": "Fr2SrF4", "space_group": "I4/mmm", "property": "orbital make-up of the electronic states", "method": {"name": "r²SCAN, with Löwdin's projections of the states", "program": "our DFT code", "known_error": "In our tests on 61 crystals, our DFT code and VASP agreed within 0.05 eV on a centre and 1 point on a share nine times in ten, but another choice of orbitals often changes a share by 10 to 60% of itself, and typically moves a centre by 0.1 eV, or by 0.3 for an early metal's d and 0.7 for a metal's p."}, "notes": ["Our DFT code projects the states on free atoms' orbitals, made orthogonal by Löwdin's method, and our own script averages over energy, so counts and shares are approximate.", "A shell's centre is the mean energy of the middle 80% of its filled states, over all its element's atoms, and its marks are the means around their 10% and 90% points. Its count includes its share of the bonds, so a formally empty shell has one too.", "What a shell has below the lowest energy that is counted, as in the 2s bands of N, O and F, is left out, so its count can be short.", "Energies are from the valence-band top, and states are counted down to −12 eV. A shell may have gaps between its marks, so its centre is a mean and needn't be a level. Weight in a distant band can pull a mark far out, and the centre too.", "The shares of the highest filled and the lowest empty state are means over any states that are degenerate with them. Those within 0.3 eV can differ, since a flatter band nearby can outweigh that state.", "The empty d shell of Sr is projected on for the shares, and not for the counts.", "The d shell of Sr is wide enough to take in part of the neighbours' states, so its weight in the filled states can be too high.", "The values leave out spin–orbit coupling.", "The remaining notes are on the crystal's structure and ground state.", "Nearly all the compounds of Fr from which the hull is built are copies of like elements' compounds, so a missing competing phase is likelier than usual.", "The gap of a halide in r²SCAN is typically 25 to 35% too narrow, by our tests.", "With spin–orbit coupling a gap in r²SCAN is usually too narrow, so it needn't be nearer the real one than the gap without."], "caution": "Some of these results are doubtful; see the notes after them.", "values": {"filled_shells": {"F 2p": {"electrons_per_atom": 5.8, "centre_eV": -0.72, "lower_mark_eV": -1.5, "upper_mark_eV": -0.1}}, "shares_within_0.3_eV_of_the_valence_band_top_percent": {"F 2p": 93, "Sr 4d": 1, "the rest": 6}, "shares_within_0.3_eV_of_the_conduction_band_bottom_percent": {"F 2p": 1, "Sr 4d": 1, "the rest": 98}, "shares_of_the_highest_filled_state_percent": {"F 2p": 91, "the rest": 9}, "shares_of_the_lowest_empty_state_percent": {"the rest": 99}}, "structure": {"cell": {"a": 4.756, "c": 15.302}, "sites": [["Fr", "4e", 0, 0, 0.3509], ["Sr", "2a", 0, 0, 0], ["F", "4c", 0, 0.5, 0], ["F", "4e", 0, 0, 0.1572]], "relaxed_in": "r²SCAN", "starting_structure": "a guess, made by putting other elements into another crystal's structure, with its cell estimated from like compounds, by learned potentials and a fit to DFT's volumes"}, "ground_state": {"method": "r²SCAN", "program": "our DFT code", "energy_above_hull_meV_per_atom": 7, "magnetic_order": "none"}, "notes_on_the_results": {"notes": ["The rest of the states lies in shells that aren't named, such as most elements' outer s, or in no orbital, as between the atoms. At the conduction-band bottom it is so large that the named shells are a poor description. Most metals' empty p shells aren't projected on, so their neighbours' counts and shares take in part of that weight."]}, "run_times": {"this_property": ["Our DFT code, r²SCAN single point with density of states, 2 runs (7 atoms, 6×6×6 k-mesh, 12×12×12 k-mesh for the density of states): 14 to 15 s each on 16 vCPUs (Intel Xeon).", "Of these, the runs added for the analysis of the shells (methods run: r²SCAN) used 4.0 vCPU-minutes.", "Of these, the runs added for the analysis of the band edges (methods run: r²SCAN) used 3.7 vCPU-minutes.", "A calculation may also rest on runs that weren't added for it."]}}